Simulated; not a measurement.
{"formula": "La2Pt5Cu5", "space_group": "Pmmm", "property": "plasma frequency and Fermi velocity", "method": {"name": "r²SCAN", "program": "The DFT code and BoltzTraP2 26.3.1", "known_error": "In our tests on 28 metals, its plasma frequencies missed the measured ones by 13% in the median and were mostly too high, most of all in the magnets Fe and FeSn, at 1.7 and 2.6 times the measured."}, "notes": ["BoltzTraP2 interpolated the bands from 1188 irreducible k-points. The sums over the Fermi surface are at 300 K, without spin–orbit coupling. The plasma frequency is Drude's, unscreened. All electrons are taken to have one mean free path λ, which isn't calculated. Correlations that make electrons heavier are left out."], "caution": "The crystal's structure or ground state is in some doubt; see the notes after the results.", "values": {"plasma_frequency_eV": 4.08, "rms_fermi_velocity_1e5_m_per_s": 5.16, "resistivity_times_mean_free_path_1e-16_ohm_m2": 16.2, "lowest_plasma_frequency_eV": 3.42, "highest_plasma_frequency_eV": 5.14, "resistivity_times_mean_free_path_along_best_axis_1e-16_ohm_m2": 11.1, "resistivity_times_mean_free_path_along_worst_axis_1e-16_ohm_m2": 21.0}, "structure": {"cell": {"a": 4.068, "b": 5.492, "c": 9.094}, "sites": [["La", "1a", 0, 0, 0], ["La", "1g", 0, 0.5, 0.5], ["Pt", "1d", 0.5, 0, 0.5], ["Pt", "4v", 0.5, 0.2503, 0.2407], ["Cu", "1f", 0.5, 0.5, 0], ["Cu", "2q", 0, 0, 0.3307], ["Cu", "2r", 0, 0.5, 0.1551]], "relaxed_in": "r²SCAN", "starting_structure": "a guess, made by putting other elements into another crystal's structure, and relaxing or resizing it with learned potentials"}, "ground_state": {"method": "r²SCAN", "program": "dft", "energy_above_hull_meV_per_atom": 2, "magnetic_order": "none"}, "notes_on_the_results": {"notes": ["The plasma frequency is 5.14 eV along a, 3.45 along c and 3.42 along b, with a root mean square of 4.08. On their own k-mesh, these sums have 0.41 states per eV and atom at the Fermi level.", "The resistivity times λ is 11.1 × 10⁻¹⁶ Ω m² along a, 20.8 along c and 21.0 along b, with a harmonic mean of 16.2.", "The remaining notes are on the crystal's structure and ground state.", "Learned potentials relaxed some other structures of this formula and put them higher, and DFT didn't calculate them, so one may still be lower."]}, "run_times": {"this_property": ["r²SCAN single point with band energies, 8 runs (12 atoms, 210 k-points): from 11 s (bands at 75 k-points) to 34 s (bands at 594 k-points) on 16 vCPUs (AMD EPYC), summing to 3.4 min.", "BoltzTraP2, band interpolation and Boltzmann transport, 4 runs (12 atoms, 10 bands): from 4 s (75 irreducible k-points) to 10 s (1,188 irreducible k-points) on 4 vCPUs (Intel Xeon), summing to 23 s.", "Together these used 56 vCPU-minutes."]}}